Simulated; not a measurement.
{"series": "Wet etching by HO₂⁻, as an oxidant, with 3 further water molecules: Si–CH₃, with OH or F on the centre", "what_changes": "the number of F groups on the centre", "about": "These values are gathered from the members' own records, and the series may have further members that aren't given here. A pair of members is compared in the methods that have both. The methods disagree on it if two put it in opposite orders, each by more than any stated margin, and it's otherwise too close to tell if one is within that margin. Signs are counted likewise. A percentage is null where the mean size is within the margin. Agreement between methods doesn't show that they're right.", "quantities": [{"quantity": "the free-energy barrier at 25 °C, in kJ/mol, as the largest rise from the separate reactants, their complex or an intermediate", "methods_and_checks": ["Each cluster is a free molecule, whose name gives the bond that breaks after a dash, or as atoms 1 and 2 of its SMILES, and one step's rate isn't a film's etch rate. The functionals' values are def2-TZVPD single points by PySCF 2.15.1, in SMD water unless another continuum is named, on B3LYP-D4's structures, which a learned potential proposed, and with B3LYP-D4's vibrations. Any CCSD(T) is Psi4 1.11's DLPNO, with MP2's correction to the basis limit and ωB97M-V's solvation. The separate reactants are the cluster alone, and the etchant with its waters, each at 1 mol/L but for water, which is pure. Every method's barrier is along the path whose top is the lowest found by ωB97M-V, though it may start from a minimum beside that path, and every method's highest free energy is on that same path, which needn't be the lowest by the other methods. These calculations missed their check against measurements. ωB97M-V's barriers are 13 kJ/mol (17%) off on average for molecules in water, and order 49 of 53 clearly different pairs rightly, but its differences are about as far off as the measured ones are large. Against films' etch rates it's 27 kJ/mol (30%) off for Si, Ge and their compounds, and 44 (54%) too low for metals' oxides. It orders only 24 of 35 clear pairs of films rightly, and wrongly makes nitride faster than silica in dilute HF, and Ge slower than Si in H₂O₂.", "In our oxidations by peroxides, ωB97M-V is on average 14 kJ/mol (about 12% of the barrier) above CCSD(T) at 100 highest saddles whose O–O is over 1.7 Å, by up to 49, but on average level with it at 292 shorter ones. So a barrier with a long O–O is probably too high, and its choice between two mechanisms with unlike O–O lengths is unreliable.", "The products' complex is the lowest oxidised form that was found, which may lie further steps beyond the last saddle."], "members": [{"member": "Si(OH)₃–CH₃", "note": "Oxidation in several steps.", "ωB97M-V": 133.0, "PBE0-D3(BJ)": 114.4, "r²SCAN-D4": 74.9, "LC-ωPBE-D3(BJ)": 164.0, "CCSD(T)": 112.0, "ωB97M-V in C-PCM": 126.1}, {"member": "Si(OH)₂F–CH₃", "note": "Oxidation in several steps.", "ωB97M-V": 127.5, "PBE0-D3(BJ)": 112.7, "r²SCAN-D4": 67.2, "LC-ωPBE-D3(BJ)": 158.5, "CCSD(T)": 104.3, "ωB97M-V in C-PCM": 132.8}, {"member": "Si(OH)F₂–CH₃", "note": "Oxidation in several steps.", "ωB97M-V": 117.0, "PBE0-D3(BJ)": 100.9, "r²SCAN-D4": 56.0, "LC-ωPBE-D3(BJ)": 143.8, "CCSD(T)": 97.3, "ωB97M-V in C-PCM": 117.8}, {"member": "SiF₃–CH₃", "note": "Oxidation in several steps. Its record lists a doubt.", "ωB97M-V": 134.8, "PBE0-D3(BJ)": 108.9, "r²SCAN-D4": 63.6, "LC-ωPBE-D3(BJ)": 161.4, "CCSD(T)": 98.6, "ωB97M-V in C-PCM": 139.0}], "agreement": {"margin": 4.0, "all methods": {"on_each_member's_sign": {"agree": 4, "disagree": 0}, "on_each_pair's_order": {"agree": 2, "disagree": 3, "too_close_to_tell": 1}}, "PBE0-D3(BJ) against ωB97M-V": {"on_each_member's_sign": {"agree": 4, "disagree": 0}, "on_each_pair's_order": {"agree": 3, "disagree": 0, "too_close_to_tell": 3}, "mean_difference": -18.8, "mean_absolute_difference_as_percent_of_the_mean_size": 14.7, "mean_absolute_difference_in_changes_between_members_as_percent_of_their_mean_size": 60.8}, "r²SCAN-D4 against ωB97M-V": {"on_each_member's_sign": {"agree": 4, "disagree": 0}, "on_each_pair's_order": {"agree": 4, "disagree": 0, "too_close_to_tell": 2}, "mean_difference": -62.7, "mean_absolute_difference_as_percent_of_the_mean_size": 48.9, "mean_absolute_difference_in_changes_between_members_as_percent_of_their_mean_size": 67.9}, "LC-ωPBE-D3(BJ) against ωB97M-V": {"on_each_member's_sign": {"agree": 4, "disagree": 0}, "on_each_pair's_order": {"agree": 4, "disagree": 0, "too_close_to_tell": 2}, "mean_difference": 28.9, "mean_absolute_difference_as_percent_of_the_mean_size": 22.5, "mean_absolute_difference_in_changes_between_members_as_percent_of_their_mean_size": 29.5}, "CCSD(T) against ωB97M-V": {"on_each_member's_sign": {"agree": 4, "disagree": 0}, "on_each_pair's_order": {"agree": 3, "disagree": 1, "too_close_to_tell": 2}, "mean_difference": -25.0, "mean_absolute_difference_as_percent_of_the_mean_size": 19.5, "mean_absolute_difference_in_changes_between_members_as_percent_of_their_mean_size": 87.8}, "ωB97M-V in C-PCM against ωB97M-V": {"on_each_member's_sign": {"agree": 4, "disagree": 0}, "on_each_pair's_order": {"agree": 4, "disagree": 1, "too_close_to_tell": 1}, "mean_difference": 0.85, "mean_absolute_difference_as_percent_of_the_mean_size": 3.4, "mean_absolute_difference_in_changes_between_members_as_percent_of_their_mean_size": 67.9}}}, {"quantity": "the path's highest free energy above the separate reactants at 25 °C, in kJ/mol", "methods_and_checks": ["Each cluster is a free molecule, whose name gives the bond that breaks after a dash, or as atoms 1 and 2 of its SMILES, and one step's rate isn't a film's etch rate. The functionals' values are def2-TZVPD single points by PySCF 2.15.1, in SMD water unless another continuum is named, on B3LYP-D4's structures, which a learned potential proposed, and with B3LYP-D4's vibrations. Any CCSD(T) is Psi4 1.11's DLPNO, with MP2's correction to the basis limit and ωB97M-V's solvation. The separate reactants are the cluster alone, and the etchant with its waters, each at 1 mol/L but for water, which is pure. Every method's barrier is along the path whose top is the lowest found by ωB97M-V, though it may start from a minimum beside that path, and every method's highest free energy is on that same path, which needn't be the lowest by the other methods. These calculations missed their check against measurements. ωB97M-V's barriers are 13 kJ/mol (17%) off on average for molecules in water, and order 49 of 53 clearly different pairs rightly, but its differences are about as far off as the measured ones are large. Against films' etch rates it's 27 kJ/mol (30%) off for Si, Ge and their compounds, and 44 (54%) too low for metals' oxides. It orders only 24 of 35 clear pairs of films rightly, and wrongly makes nitride faster than silica in dilute HF, and Ge slower than Si in H₂O₂.", "In our oxidations by peroxides, ωB97M-V is on average 14 kJ/mol (about 12% of the barrier) above CCSD(T) at 100 highest saddles whose O–O is over 1.7 Å, by up to 49, but on average level with it at 292 shorter ones. So a barrier with a long O–O is probably too high, and its choice between two mechanisms with unlike O–O lengths is unreliable.", "The products' complex is the lowest oxidised form that was found, which may lie further steps beyond the last saddle."], "members": [{"member": "Si(OH)₃–CH₃", "ωB97M-V": 133.0, "PBE0-D3(BJ)": 114.4, "r²SCAN-D4": 72.5, "LC-ωPBE-D3(BJ)": 164.0, "CCSD(T)": 112.0, "ωB97M-V in C-PCM": 124.4}, {"member": "Si(OH)₂F–CH₃", "ωB97M-V": 125.1, "PBE0-D3(BJ)": 105.6, "r²SCAN-D4": 57.6, "LC-ωPBE-D3(BJ)": 158.5, "CCSD(T)": 102.1, "ωB97M-V in C-PCM": 122.0}, {"member": "Si(OH)F₂–CH₃", "ωB97M-V": 111.0, "PBE0-D3(BJ)": 92.0, "r²SCAN-D4": 45.8, "LC-ωPBE-D3(BJ)": 141.7, "CCSD(T)": 91.0, "ωB97M-V in C-PCM": 103.3}, {"member": "SiF₃–CH₃", "ωB97M-V": 106.8, "PBE0-D3(BJ)": 86.2, "r²SCAN-D4": 38.4, "LC-ωPBE-D3(BJ)": 137.3, "CCSD(T)": 76.6, "ωB97M-V in C-PCM": 102.0}], "agreement": {"margin": 4.0, "all methods": {"on_each_member's_sign": {"agree": 4, "disagree": 0}, "on_each_pair's_order": {"agree": 4, "disagree": 0, "too_close_to_tell": 2}}, "PBE0-D3(BJ) against ωB97M-V": {"on_each_member's_sign": {"agree": 4, "disagree": 0}, "on_each_pair's_order": {"agree": 6, "disagree": 0}, "mean_difference": -19.4, "mean_absolute_difference_as_percent_of_the_mean_size": 16.3, "mean_absolute_difference_in_changes_between_members_as_percent_of_their_mean_size": 7.0}, "r²SCAN-D4 against ωB97M-V": {"on_each_member's_sign": {"agree": 4, "disagree": 0}, "on_each_pair's_order": {"agree": 6, "disagree": 0}, "mean_difference": -65.4, "mean_absolute_difference_as_percent_of_the_mean_size": 55.0, "mean_absolute_difference_in_changes_between_members_as_percent_of_their_mean_size": 28.0}, "LC-ωPBE-D3(BJ) against ωB97M-V": {"on_each_member's_sign": {"agree": 4, "disagree": 0}, "on_each_pair's_order": {"agree": 6, "disagree": 0}, "mean_difference": 31.4, "mean_absolute_difference_as_percent_of_the_mean_size": 26.4, "mean_absolute_difference_in_changes_between_members_as_percent_of_their_mean_size": 9.7}, "CCSD(T) against ωB97M-V": {"on_each_member's_sign": {"agree": 4, "disagree": 0}, "on_each_pair's_order": {"agree": 6, "disagree": 0}, "mean_difference": -23.6, "mean_absolute_difference_as_percent_of_the_mean_size": 19.8, "mean_absolute_difference_in_changes_between_members_as_percent_of_their_mean_size": 35.2}, "ωB97M-V in C-PCM against ωB97M-V": {"on_each_member's_sign": {"agree": 4, "disagree": 0}, "on_each_pair's_order": {"agree": 4, "disagree": 0, "too_close_to_tell": 2}, "mean_difference": -6.05, "mean_absolute_difference_as_percent_of_the_mean_size": 5.1, "mean_absolute_difference_in_changes_between_members_as_percent_of_their_mean_size": 20.9}}}]}